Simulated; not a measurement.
{"film": "amorphous Ga–Zn oxide (Ga:Zn = 5:1)", "defect": "one F in place of an O", "series": "F atoms in place of O in amorphous Ga–Zn oxide (Ga:Zn = 5:1), from site to site", "method": "Plane-wave PAW DFT in our DFT code, at the one k-point (¼, ¼, ¼) and at the film's own fixed lattice. r²SCAN found the structures, with the middle of a smooth cutoff at 330 eV in the searches and then at 540 eV. HSE06, DD-PBE0 and HISS are single points at those structures, at 510 eV. DD-PBE0 has 1/ε∞ = 0.309 of exact exchange, by the film's calculated ε∞, and HISS is a double range-separated hybrid. An even number of electrons was relaxed without spin, and then tested for a lower magnetic state in r²SCAN, but not in the hybrids. \"HSE06, relaxed\" is no single point, but has each structure converged again in HSE06. At each charge DFT relaxed starting structures about the site. Where a first round of those gave a form of the wanted sort, with an even number of electrons, a learned potential proposed more. The lowest form of that sort was taken, which needn't be the lowest in the cell. Where hops were searched, it then settled, step by step, into any lower minimum that it reaches with its charge kept, either over less than 0.2 eV or, if that minimum is no hop away, by a way no higher than its lowest hop. The film wasn't annealed about it. At +1 it's the ion F⁻ at the chosen O's site, or within 2.5 Å of it. At −1, r²SCAN searched for a form that traps two further electrons on metals, of which one lies within 4.2 Å of that site or of the ion. Where there is none, or the level (+1/−1) lies over the conduction edge, it's a shallow donor as far as this search shows, and any such trap is at most metastable. Its starts had the ion at or beside its site, so that form and level are for an ion that has had no time to diffuse away. Parting into a neutral vacancy and a distant ion is often lower, and is estimated apart, where both were calculated. That adds the vacancy's formation energy to that of the added ion that is its cell's lowest in r²SCAN, with no interaction or barrier. Charge 0 wasn't searched, since all three traps of one electron that we tested gave it to the band in a larger cell. A hop moves the defect by over 1.5 Å, or changes which anions are bonded to each other. It keeps its charge all the way, and in r²SCAN has a barrier back of at least 0.15 eV. Ways on which the charge leaves for a band weren't aimed at, and don't count. A move of under 2.5 Å counts only if the ion both loses a metal and gains one. Changing places with an O was hardly searched. A hop may only cross the void that it's in, and leaving that can take several times as much, so the lowest doesn't show how mobile it is. Its hops were aimed at places between the film's atoms. Most leave its own site vacant, though an O may move in. Those by way of a second vacancy, which may be far lower, weren't searched. A hop's barrier is r²SCAN's highest saddle over the start, with no zero-point energy or correction for images. Where it has several, those within 0.1 eV of that one were tested too, and some lower ones, as where its prefactor is large. Its rate adds the waiting time over any of them that lengthens the wait by a quarter or more in some method. An untested one may still be the slowest. A rate is along that one way, and counts no time in any minimum but the start. A hop's end may fall further. A single hop may be undone, so these aren't the activation energies of diffusion. Climbing-image nudged elastic bands (NEBs) ran towards the likeliest neighbouring minima. A saddle was sought at each hump, and any that converged was relaxed down both sides, until saddles, or NEBs with no hump, joined the two ends, or a few rounds had run. The lowest hops found are given, with each sort of end in turn. Rates are from harmonic transition-state theory with quantum modes and no thermal expansion, times Skodje and Truhlar's tunnelling factor for a parabolic barrier. A prefactor is one saddle's rate divided by exp(−barrier/kT), so it includes the zero-point energy, which the barrier leaves out. Every method's rate has r²SCAN's prefactor, in which any other mode within 15 cm⁻¹ of zero counts as 15. The modes are the whole cell's, at the lower cutoff. Structures and charges are r²SCAN's. A way that was still unjoined after a few rounds of NEBs was dropped, unless those put it under every joined hop, in which case more were run. In, Ga and Zn count as bonded to O, F or N within 2.65, 2.35 and 2.5 Å, and to Cl within 0.35 more. Two anions are bonded within 2.1 Å, or 2.3 with Cl. A metal's count of O leaves out an added O₂. Its bond to O is broken or made if it passes that length by 0.15 Å on both sides.", "film's_making": "The film is modelled by 8 cubic, periodic and stoichiometric cells of 174 atoms, with no surface and no hydrogen of their own. A learned potential cooled each from a melt, at 10 K/ps from 1,900 to 700 K, at no pressure. r²SCAN relaxed the cells to zero pressure, though a cube keeps a shear stress of about 1 GPa, and aged them: it put a vacancy (neutral, and +2) or a proton at each O, or a hydride beside each metal atom, relaxed, undid that and relaxed again, and kept any form that was over 0.04 eV lower with no O–O or metal–metal bond. A wider search can still find lower ones. A sputtered or ALD film isn't made so, and its structure may differ.", "known_errors": "At 14 sites of seven such defects in two compositions, r²SCAN's search was repeated with about twice the starts and paths. Two, of F and Cl in an O's place, found lower starts and hadn't ended. Of the others' 14 lowest barriers, eight stayed within 0.05 eV, and six fell, by 3 to 23%, so a lower hop is often missed. Converged again in cells four times as large, in r²SCAN at the lower cutoff, 13 barriers moved by 0.06 eV (root mean square; 4% of their mean), and one of them by about 20%. Another, which moves 26 atoms, didn't converge there. At the same structures, 94 r²SCAN barriers, none of them O₂'s, differed in VASP by 0.05 eV (root mean square; 4% of their mean), and the oxide ion's by 9%. Against the RPA at the same structures, 131 barriers of F, Cl, N₂ and the oxide ion differed by 8% in r²SCAN, 4% in HSE06, 5% in DD-PBE0 and 14% in HISS (root mean squares, over their mean of 1.3 eV). These defects' prefactors weren't tested, and nor was the harmonic approximation.", "lab_check": "We know of no measured barrier or rate that is surely this defect's, so these values are unchecked.", "cell": {"atoms": "Ga60 Zn12 O102", "side_Å": 12.78, "film's_density_g/cm³": 5.2}, "site": "cell 6, site 141 (Ga2Zn), an O that was chosen at random, apart from its cell's others", "charges": [{"charge": "+1", "start": {"it_is": "a fluoride ion", "its_anions": [{"atom": "F", "its_metals_(and_how_many_O_each_has)": "Ga at 1.91 Å (3 O), Ga at 1.96 Å (3 O)", "Bader_charge_e": -0.8}]}, "search": "18 relaxations at neighbouring places, 12 NEBs and 12 saddles, some of which may be the same", "hops": [{"hop": "F moves to another place", "its_move_Å": 2.39, "its_metals": {"kept": "none", "lost": "Ga2", "gained": "Ga2Zn"}, "from_its_site_at_the_start_and_the_end_Å": [0.3, 2.2], "an_O_ends_within_1_Å_of_where_it_was": false, "saddles_on_the_way": 2, "film's_change": {"furthest_move": "F by 2.39 Å", "move_over_0.5_Å": "1 F, 8 O, 2 Zn and 4 Ga", "bonds_broken": "3 Ga–O and 2 Zn–O", "bonds_made": "6 Ga–O and 1 Zn–O"}, "saddle": {"its_unstable_mode_moves_most": "F", "its_anions": [{"atom": "F", "its_metals_(and_how_many_O_each_has)": "Zn at 1.90 Å (4 O)", "Bader_charge_e": -0.8}], "atoms_within_3.5_Å_of_the_moving_F_xyz": "F 0.00 0.00 0.00; Zn 1.56 0.09 -1.07; O -0.32 -1.78 1.95; O 2.65 0.83 0.75; O 1.60 -1.84 -1.57; O 0.97 1.64 -2.20; Ga 1.51 1.79 1.77; O -2.27 1.87 -0.46; O 0.41 2.86 0.81; Ga -0.87 -0.30 2.93; Ga -0.92 -2.87 0.68; Ga 0.86 2.92 -0.96; O 0.73 0.69 3.08", "imaginary_wavenumber_cm⁻¹": 98}, "end": {"it_is": "a fluoride ion", "its_anions": [{"atom": "F", "its_metals_(and_how_many_O_each_has)": "Ga at 2.01 Å (4 O), Zn at 2.04 Å (4 O), Ga at 2.30 Å (4 O)", "Bader_charge_e": -0.8}]}, "end_over_the_start_eV": {"r²SCAN": 0.89, "HSE06": 0.88, "DD-PBE0": 0.81, "HISS": 0.75, "HSE06, relaxed": 0.88}, "barrier_eV": {"r²SCAN": 1.46, "HSE06": 1.43, "DD-PBE0": 1.39, "HISS": 1.31, "HSE06, relaxed": 1.43}, "barrier's_range_across_methods": {"eV": 0.15, "percent_of_their_mean": 11}, "zero-point_change_eV": 0.02, "rates": {"100 °C": {"prefactor_THz": 20.0, "log10_of_the_rate_per_second": {"r²SCAN": -6.4, "HSE06": -6.0, "DD-PBE0": -5.4, "HISS": -4.4, "HSE06, relaxed": -6.1}, "range_in_decades": 2.0}, "250 °C": {"prefactor_THz": 26.0, "log10_of_the_rate_per_second": {"r²SCAN": -0.7, "HSE06": -0.4, "DD-PBE0": 0.1, "HISS": 0.8, "HSE06, relaxed": -0.4}, "range_in_decades": 1.4}, "400 °C": {"prefactor_THz": 29.0, "log10_of_the_rate_per_second": {"r²SCAN": 2.5, "HSE06": 2.8, "DD-PBE0": 3.1, "HISS": 3.7, "HSE06, relaxed": 2.7}, "range_in_decades": 1.1}}, "notes": ["Much of the cell rearranges on the way, so its barrier and prefactor may depend strongly on the cell's size."]}], "barriers_of_the_other_hops_that_were_found,_in_r²SCAN_at_the_lower_cutoff_eV": [1.75, 2.24, 2.54]}], "note_on_the_runs": "A run of rough relaxations has up to four, with the time of all and the steps of the longest.", "run_times": ["rough r²SCAN relaxations of a search, in our DFT code, 5 runs (174 atoms): 286 to 2,270 s each on 4 vCPUs (AMD EPYC, Intel Xeon).", "rough r²SCAN bands, with their saddles and descents, in our DFT code, 12 runs (174 atoms): 418 to 8,032 s each on 4 vCPUs (AMD EPYC, Intel Xeon).", "r²SCAN saddle search and single point, in our DFT code (174 atoms): 333 s on 8 vCPUs (Intel Xeon).", "single points in HSE06, DD-PBE0, HISS, with the search for lower states, in our DFT code, 2 runs (174 atoms): 45 to 46 s each on one H100.", "HSE06 saddle search and single point, in our DFT code (174 atoms): 36 s on one H100.", "r²SCAN relaxation and single point, in our DFT code (174 atoms): 278 s on 8 vCPUs (Intel Xeon).", "HSE06 relaxation and single point, in our DFT code (174 atoms): 24 s on one H100.", "the whole cell's rough r²SCAN force constants, by finite differences, in our DFT code, 2 runs (174 atoms): 230 s each on one H100."]}